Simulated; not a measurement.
{"material": "Pmc2₁ AlGaN₂(100) [wurtzite (11-20)] on R-3m CdCN₂(01-12)", "family": "junctions of semiconductors and insulators", "design": {"substrate": "CdCN2", "film": "AlGaN2", "fit": 1}, "method": "One abrupt interface between two stoichiometric slabs in vacuum, at 0 K, with the film strained to the substrate. Indices are on the axes of each space group's standard setting. Each crystal was relaxed beforehand in r²SCAN+rVV10 in VASP. The learned potential PET-MAD ranked its faces and endings, and with D3 chose the arrangement, and but for magnetic metals and some other magnets set the film's thinning and inner displacements and each slab's far face, which DFT holds as they are. r²SCAN+rVV10 in our DFT code (PAW, 480 eV, dipole correction) relaxed up to 6 Å on each side of the interface, and the same atoms of each slab alone, for up to three pairs of endings. The values are those of the pair with the highest work of separation less the cost of its two cuts, which is the potential's less what the bare slabs gain in DFT. Band edges are those of the unstrained bulk crystals in HSE06, plus any spin–orbit shift from r²SCAN in VASP, lined up by the atoms' potentials in each slab's middle, and followed to the interface along any field there.", "check_against_measurements": {"summary": "The valence offsets were compared with published measurements on 103 pairs, whatever face was measured, and the conduction offsets on 40, many of them derived from measured gaps. They were 0.91 and 0.93 eV off (root mean square). Half of the valence offsets were within 0.38 eV, but 19 missed by over 1 eV, and the worst by 3.9 eV. Sorted afterwards, those with a face that is said to be made neutral by a partly filled plane, or with a warning of a field, did no better than predicting no change, and those with a gap of over 6 eV were about 1.2 eV off. The work and the dipole are unchecked. About a fifth of the library was added after this comparison: most of its magnets, ordered alloys and semimetals, every crystal of over 24 atoms, and those with Pr, Nd or a noble gas.", "properties": {"valence offset": {"bar": "missed, with a mean error in a change of 0.92 eV, against a bar of 0.35 and 1.76 for predicting no change", "least_change_taken_as_resolved": "0.95 eV"}, "conduction offset": {"bar": "missed, with a mean error in a change of 0.70 eV, against a bar of 0.35 and 1.42 for predicting no change", "least_change_taken_as_resolved": "0.95 eV"}}}, "known_limit": "Our DFT code often warns that a k-mesh, which is shifted off Γ, lacks the crystal's symmetry. For 107 bulk crystals with that warning, the HSE06 gaps were within 0.1 eV of VASP's. Its effect on the slabs is untested.", "warnings": ["Under this face, AlGaN₂'s ordered cell has planes with unlike shares of Ga and Al, where a random alloy's are alike. So its bare levels and the values belong to this ordering and ending, and needn't be the alloy's.", "AlGaN₂ is a small ordered cell, which stands for a crystal whose mixed atoms are usually disordered. Its gap and band edges may differ from a random one's by a few tenths of an eV.", "Nothing tests how far the two crystals would react in time, or whether this interface could be grown. Other faces, endings or oxygen contents can give very different values."], "caution": "Some of these results are doubtful; see the notes after them.", "substrate": {"formula": "CdCN2", "space_group": "R-3m", "lattice_lengths_A": [3.533, 3.533, 14.586], "face": "(01-12)", "cells_in_the_ending": 1, "outer_planes_before_relaxing": "N, CdC at 0.5 Å, N at 1.0 Å, N at 2.8 Å", "on_the_relaxed_bare_face": "each element's outermost atom lies at a depth of 0.0 Å for N, 0.3 Å for C and 0.4 Å for Cd", "hse06_gap_eV": 3.6, "r2scan_rvv10_gap_without_spin_orbit_coupling_eV": 2.73, "spin_orbit_coupling_included": true, "bare_ionisation_energy_eV": 5.7, "bare_electron_affinity_eV": 2.11}, "film": {"formula": "AlGaN2", "space_group": "Pmc2_1", "lattice_lengths_A": [3.141, 5.435, 5.088], "face": "(100)", "cells_in_the_ending": 1, "outer_planes_before_relaxing": "Al₂N₂, Ga₂N₂ at 1.6 Å", "on_the_relaxed_bare_face": "each element's outermost atom lies at a depth of 0.0 Å for N, 0.2 Å for Al and 1.5 Å for Ga", "note": "The lattice lengths are the unstrained crystal's, and the bare levels the strained film's.", "hse06_gap_eV": 4.39, "r2scan_rvv10_gap_without_spin_orbit_coupling_eV": 3.55, "spin_orbit_coupling_included": true, "bare_ionisation_energy_eV": 6.73, "bare_electron_affinity_eV": 2.34}, "fit": "2 cells of AlGaN₂(100) on 3 of CdCN₂(01-12), with [001] along [01-1-1], in 55.9 Å² and 180 atoms; the film is strained by +3.6% and −2.5% in the plane and +0.1% along its normal", "values": {"valence_offset_eV": -0.31, "conduction_offset_eV": 0.49, "work_of_separation_J_per_m2": 1.32, "shortest_distance_across_A": 1.88, "interface_dipole_eV": 0.72, "alignment": "straddling (type I), with the lower conduction edge in CdCN₂ and the higher valence edge in CdCN₂"}, "standard_errors": {}, "definitions": {"valence_offset_eV": "The film's valence edge less the substrate's.", "conduction_offset_eV": "The film's conduction edge less the substrate's.", "work_of_separation_J_per_m2": "The energy to part the interface into two relaxed slabs, with the film still strained.", "shortest_distance_across_A": "The shortest distance between an atom of the substrate and one of the film.", "interface_dipole_eV": "How far joining raises the film's levels against the substrate's, from where a common vacuum level puts them."}, "search": ["the learned potential PET-MAD, with D3's dispersion, relaxed 32 placings of 2 pairs of endings, and has a work of separation of 1.25 J/m² for this one", "CdCN₂ ends, before relaxing and in one cell of its face, in N, CdC at 0.5 Å, N at 1.0 Å, N at 2.8 Å", "AlGaN₂ ends, before relaxing and in one cell of its face, in Al₂N₂, Ga₂N₂ at 1.6 Å", "AlGaN₂'s indices are on its ordered cell's axes, and its (100) is the (11-20) face of its parent wurtzite"], "other_endings": ["in the same DFT with AlGaN₂ ending in Ga₂N₂, Al₂N₂ at 1.6 Å, which ranks 0.51 J/m² behind: valence offset −0.62 eV, conduction offset +0.17 eV, dipole +0.67 eV and work of separation 0.80 J/m², with a bare ionisation energy of 7.00 eV for AlGaN₂ and Ga–N nearest across (its joined cell's furthest atom, of N, moved 0.93 Å)"], "bonding": "shortest distance across 1.88 Å (Al–N, the film's atom first); contacts within 1.17 times their covalent radii and 0.7 Å of both atoms' shortest: Al–N 5.4 per nm² at 1.88–1.95 Å, N–Cd 5.4 per nm² at 2.27–2.46 Å, Al–Cd 1.8 per nm² at 2.75 Å", "structure": {"cell_A": [[0.0, 5.273, 0.0], [-10.599, 0.0, 0.0], [0.0, 0.0, 50.4]], "symbols": "N Cd C N N Cd C N N Cd C N N Cd C N N Cd C N N Cd C N N Cd C N N Cd C N N Cd C N N Cd C N N Cd C N N Cd C N N Cd C N N Cd C N N Cd C N N Cd C N N Cd C N N Cd C N N Cd C N N Cd C N N Cd C N Ga Ga N N Al Al N N Ga Ga N N Al Al N N Ga Ga N N Al Al N N Ga Ga N N Al Al N N Ga Ga N N Al Al N N Ga Ga N N Al Al N N Ga Ga N N Al Al N N Ga Ga N N Al Al N N Ga Ga N N Al Al N N Ga Ga N N Al Al N N Ga Ga N N Al Al N N Ga Ga N N Al Al N N", "substrate_atoms": 84, "positions_from_the_learned_potential_A": [[-5.3, 1.88, 6.85], [-7.06, 3.27, 7.25], [-5.3, 0.7, 7.16], [-5.3, 4.78, 7.5], [-3.53, 3.13, 9.6], [-5.3, 4.62, 9.94], [-7.07, 1.98, 10.01], [-7.06, 0.82, 10.42], [-5.3, 4.31, 12.3], [-7.07, 0.54, 12.78], [-5.3, 3.17, 12.78], [-5.3, 2.04, 13.25], [-3.53, 0.22, 15.12], [-5.3, 1.72, 15.6], [-7.07, 4.36, 15.6], [-7.07, 3.22, 16.07], [-5.3, 1.4, 17.94], [-7.07, 2.91, 18.42], [-5.3, 0.27, 18.42], [-5.3, 4.41, 18.9], [-3.51, 2.66, 20.73], [-5.37, 4.2, 21.14], [-7.09, 1.48, 21.18], [-7.15, 0.39, 21.75], [-5.05, 3.78, 23.25], [-7.57, 1.2, 24.1], [-5.24, 2.79, 23.89], [-5.44, 1.75, 24.56], [-1.76, 1.88, 6.85], [-3.53, 3.27, 7.25], [-1.76, 0.7, 7.16], [-1.76, 4.78, 7.5], [-0.0, 3.13, 9.6], [-1.77, 4.62, 9.94], [-3.53, 1.98, 10.01], [-3.53, 0.82, 10.42], [-1.77, 4.31, 12.3], [-3.53, 0.54, 12.78], [-1.77, 3.17, 12.78], [-1.77, 2.04, 13.25], [-0.0, 0.22, 15.12], [-1.77, 1.72, 15.6], [-3.53, 4.36, 15.6], [-3.53, 3.22, 16.07], [-1.77, 1.4, 17.94], [-3.53, 2.91, 18.42], [-1.77, 0.27, 18.42], [-1.77, 4.41, 18.9], [-0.1, 2.4, 20.82], [-1.78, 4.09, 21.31], [-3.43, 1.58, 21.31], [-3.37, 0.5, 21.88], [-1.95, 3.63, 23.71], [-3.78, 0.17, 24.11], [-1.35, 2.7, 24.24], [-0.67, 1.85, 24.8], [-8.83, 1.88, 6.85], [-10.6, 3.27, 7.25], [-8.83, 0.7, 7.16], [-8.83, 4.78, 7.5], [-7.07, 3.13, 9.6], [-8.83, 4.62, 9.94], [-0.0, 1.98, 10.01], [-10.6, 0.82, 10.42], [-8.83, 4.31, 12.3], [0.0, 0.54, 12.78], [-8.83, 3.17, 12.78], [-8.83, 2.04, 13.25], [-7.07, 0.22, 15.12], [-8.83, 1.72, 15.6], [0.0, 4.36, 15.6], [-10.6, 3.22, 16.07], [-8.83, 1.4, 17.94], [0.0, 2.91, 18.42], [-8.83, 0.27, 18.42], [-8.83, 4.41, 18.9], [-7.03, 2.59, 20.67], [-8.86, 4.06, 21.18], [-0.03, 1.33, 21.4], [-10.56, 0.21, 21.96], [-7.65, 4.4, 24.83], [-0.19, 5.05, 24.27], [-8.19, 3.69, 23.99], [-8.7, 2.95, 23.18], [-7.39, 2.27, 43.38], [-0.65, 4.9, 43.38], [-7.6, 4.09, 43.55], [-0.44, 1.45, 43.55], [-8.46, 4.76, 42.05], [-10.18, 2.12, 42.05], [-8.45, 1.41, 42.02], [-10.18, 4.05, 42.02], [-7.56, 2.14, 40.42], [-0.48, 4.77, 40.42], [-7.61, 4.13, 40.44], [-0.43, 1.49, 40.44], [-8.44, 4.77, 38.87], [-10.2, 2.13, 38.87], [-8.46, 1.42, 38.87], [-10.18, 4.05, 38.87], [-7.56, 2.14, 37.3], [-0.47, 4.76, 37.3], [-7.6, 4.14, 37.3], [-0.44, 1.48, 37.3], [-8.43, 4.77, 35.73], [-10.2, 2.12, 35.73], [-8.45, 1.43, 35.73], [-10.17, 4.05, 35.73], [-7.56, 2.14, 34.16], [-0.47, 4.76, 34.16], [-7.6, 4.14, 34.16], [-0.44, 1.48, 34.16], [-8.43, 4.77, 32.58], [-10.2, 2.12, 32.58], [-8.45, 1.43, 32.58], [-10.17, 4.05, 32.58], [-7.55, 2.14, 31.0], [-0.45, 4.77, 31.01], [-7.59, 4.13, 31.03], [-0.43, 1.49, 31.01], [-8.42, 4.78, 29.46], [-10.18, 2.14, 29.44], [-8.44, 1.43, 29.43], [-10.15, 4.07, 29.44], [-7.58, 2.14, 27.8], [-0.44, 4.81, 27.86], [-7.6, 4.13, 27.9], [-0.42, 1.52, 27.86], [-8.49, 4.85, 26.44], [-10.18, 2.25, 26.32], [-8.51, 1.43, 26.27], [-10.19, 4.13, 26.27], [-2.09, 2.27, 43.38], [-5.95, 4.9, 43.38], [-2.3, 4.09, 43.55], [-5.74, 1.45, 43.55], [-3.16, 4.76, 42.05], [-4.88, 2.12, 42.05], [-3.15, 1.41, 42.02], [-4.88, 4.05, 42.02], [-2.26, 2.14, 40.42], [-5.78, 4.77, 40.42], [-2.31, 4.13, 40.44], [-5.72, 1.49, 40.44], [-3.14, 4.77, 38.87], [-4.9, 2.13, 38.87], [-3.16, 1.42, 38.87], [-4.88, 4.05, 38.87], [-2.26, 2.14, 37.3], [-5.77, 4.76, 37.3], [-2.3, 4.14, 37.3], [-5.74, 1.48, 37.3], [-3.13, 4.77, 35.73], [-4.9, 2.12, 35.73], [-3.15, 1.43, 35.73], [-4.87, 4.05, 35.73], [-2.26, 2.14, 34.16], [-5.77, 4.76, 34.16], [-2.3, 4.14, 34.16], [-5.74, 1.48, 34.16], [-3.13, 4.77, 32.58], [-4.9, 2.12, 32.58], [-3.15, 1.43, 32.58], [-4.87, 4.05, 32.58], [-2.26, 2.13, 31.0], [-5.77, 4.77, 31.01], [-2.28, 4.12, 31.05], [-5.73, 1.49, 31.01], [-3.12, 4.74, 29.52], [-4.91, 2.12, 29.43], [-3.16, 1.4, 29.44], [-4.87, 4.05, 29.46], [-2.24, 2.09, 27.82], [-5.78, 4.75, 27.84], [-2.21, 4.07, 27.99], [-5.76, 1.47, 27.85], [-3.27, 4.8, 26.74], [-4.83, 2.15, 26.37], [-3.19, 1.27, 26.32], [-4.78, 3.97, 26.39]], "relaxed_positions_A": [[-5.3, 1.88, 6.85], [-7.06, 3.27, 7.25], [-5.3, 0.7, 7.16], [-5.3, 4.78, 7.5], [-3.53, 3.13, 9.6], [-5.3, 4.62, 9.94], [-7.07, 1.98, 10.01], [-7.06, 0.82, 10.42], [-5.3, 4.31, 12.3], [-7.07, 0.54, 12.78], [-5.3, 3.17, 12.78], [-5.3, 2.04, 13.25], [-3.53, 0.22, 15.12], [-5.3, 1.72, 15.6], [-7.07, 4.36, 15.6], [-7.07, 3.22, 16.07], [-5.3, 1.4, 17.94], [-7.07, 2.91, 18.42], [-5.3, 0.27, 18.42], [-5.3, 4.41, 18.9], [-3.46, 2.55, 20.71], [-5.41, 4.24, 21.11], [-7.13, 1.49, 21.18], [-7.19, 0.41, 21.77], [-5.16, 3.44, 23.08], [-7.66, 1.23, 24.12], [-5.29, 2.52, 23.82], [-5.45, 1.6, 24.65], [-1.76, 1.88, 6.85], [-3.53, 3.27, 7.25], [-1.76, 0.7, 7.16], [-1.76, 4.78, 7.5], [-0.0, 3.13, 9.6], [-1.77, 4.62, 9.94], [-3.53, 1.98, 10.01], [-3.53, 0.82, 10.42], [-1.77, 4.31, 12.3], [-3.53, 0.54, 12.78], [-1.77, 3.17, 12.78], [-1.77, 2.04, 13.25], [0.0, 0.22, 15.12], [-1.77, 1.72, 15.6], [-3.53, 4.36, 15.6], [-3.53, 3.22, 16.07], [-1.77, 1.4, 17.94], [-3.53, 2.91, 18.42], [-1.77, 0.27, 18.42], [-1.77, 4.41, 18.9], [-0.08, 2.39, 20.82], [-1.85, 4.05, 21.36], [-3.5, 1.48, 21.3], [-3.56, 0.39, 21.89], [-2.01, 3.6, 23.76], [-4.11, -0.19, 24.16], [-1.36, 2.68, 24.27], [-0.63, 1.86, 24.81], [-8.83, 1.88, 6.85], [-10.6, 3.27, 7.25], [-8.83, 0.7, 7.16], [-8.83, 4.78, 7.5], [-7.07, 3.13, 9.6], [-8.83, 4.62, 9.94], [-0.0, 1.98, 10.01], [-10.6, 0.82, 10.42], [-8.83, 4.31, 12.3], [0.0, 0.54, 12.78], [-8.83, 3.17, 12.78], [-8.83, 2.04, 13.25], [-7.07, 0.22, 15.12], [-8.83, 1.72, 15.6], [0.0, 4.36, 15.6], [-10.6, 3.22, 16.07], [-8.83, 1.4, 17.94], [0.0, 2.91, 18.42], [-8.83, 0.27, 18.42], [-8.83, 4.41, 18.9], [-7.08, 2.59, 20.64], [-8.9, 4.05, 21.2], [-0.06, 1.31, 21.38], [-10.64, 0.19, 21.94], [-7.56, 4.4, 24.85], [-0.23, 5.04, 24.3], [-8.15, 3.73, 24.02], [-8.73, 3.02, 23.21], [-7.34, 2.31, 43.41], [-0.59, 4.94, 43.4], [-7.54, 4.13, 43.58], [-0.39, 1.49, 43.58], [-8.4, 4.8, 42.07], [-10.12, 2.16, 42.07], [-8.4, 1.45, 42.05], [-10.13, 4.08, 42.05], [-7.5, 2.17, 40.45], [-0.43, 4.81, 40.45], [-7.56, 4.17, 40.47], [-0.37, 1.53, 40.47], [-8.38, 4.81, 38.9], [-10.14, 2.17, 38.9], [-8.4, 1.46, 38.9], [-10.12, 4.09, 38.9], [-7.51, 2.18, 37.33], [-0.42, 4.8, 37.33], [-7.55, 4.17, 37.33], [-0.38, 1.52, 37.33], [-8.38, 4.81, 35.76], [-10.14, 2.16, 35.76], [-8.4, 1.46, 35.76], [-10.11, 4.09, 35.76], [-7.51, 2.18, 34.18], [-0.42, 4.8, 34.18], [-7.55, 4.17, 34.18], [-0.38, 1.52, 34.18], [-8.38, 4.81, 32.61], [-10.14, 2.16, 32.61], [-8.4, 1.46, 32.61], [-10.11, 4.09, 32.61], [-7.51, 2.18, 31.03], [-0.4, 4.81, 31.04], [-7.54, 4.17, 31.04], [-0.37, 1.53, 31.03], [-8.36, 4.82, 29.48], [-10.13, 2.18, 29.47], [-8.39, 1.47, 29.44], [-10.1, 4.11, 29.46], [-7.53, 2.18, 27.81], [-0.39, 4.85, 27.89], [-7.54, 4.17, 27.9], [-0.37, 1.56, 27.9], [-8.46, 4.88, 26.44], [-10.16, 2.28, 26.34], [-8.5, 1.46, 26.28], [-10.16, 4.16, 26.28], [-2.04, 2.31, 43.41], [-5.89, 4.94, 43.4], [-2.24, 4.13, 43.58], [-5.69, 1.49, 43.58], [-3.1, 4.8, 42.07], [-4.82, 2.16, 42.07], [-3.1, 1.45, 42.05], [-4.83, 4.08, 42.05], [-2.2, 2.17, 40.45], [-5.73, 4.81, 40.45], [-2.26, 4.17, 40.47], [-5.67, 1.53, 40.47], [-3.08, 4.81, 38.9], [-4.84, 2.17, 38.9], [-3.1, 1.46, 38.9], [-4.82, 4.09, 38.9], [-2.21, 2.18, 37.33], [-5.72, 4.8, 37.33], [-2.25, 4.17, 37.33], [-5.68, 1.52, 37.33], [-3.08, 4.81, 35.76], [-4.84, 2.16, 35.76], [-3.1, 1.46, 35.76], [-4.82, 4.09, 35.76], [-2.21, 2.18, 34.18], [-5.72, 4.8, 34.18], [-2.25, 4.17, 34.18], [-5.68, 1.52, 34.18], [-3.08, 4.81, 32.61], [-4.84, 2.16, 32.61], [-3.1, 1.46, 32.61], [-4.82, 4.09, 32.61], [-2.21, 2.17, 31.04], [-5.71, 4.81, 31.03], [-2.23, 4.16, 31.07], [-5.68, 1.53, 31.03], [-3.08, 4.8, 29.55], [-4.86, 2.16, 29.45], [-3.11, 1.44, 29.48], [-4.83, 4.09, 29.44], [-2.19, 2.14, 27.89], [-5.73, 4.8, 27.81], [-2.17, 4.12, 28.02], [-5.71, 1.53, 27.85], [-3.18, 4.88, 26.74], [-4.74, 2.18, 26.37], [-3.11, 1.36, 26.41], [-4.7, 4.04, 26.31]], "largest_force_eV_per_A": 0.055}, "notes_on_the_results": {"warnings": ["The joined cell has rearranged, moving an atom of N in CdCN₂ by 2.0 Å, and another search could end elsewhere."]}, "run_times": ["structure search with the learned potential PET-MAD and D3 (180 atoms): 420 s on 16 vCPUs (Intel Xeon).", "r²SCAN+rVV10 potentials and edges of a bulk crystal in our DFT code, 2 runs (4 to 8 atoms): 4 to 5 s each on 16 vCPUs (AMD EPYC).", "HSE06 band edges of a bulk crystal in our DFT code, 2 runs (4 to 8 atoms): 6 to 7 s each on 16 vCPUs (AMD EPYC).", "r²SCAN+rVV10 relaxation of a slab in our DFT code, 5 runs (84 to 180 atoms): 55 to 441 s each on 16 vCPUs (AMD EPYC).", "r²SCAN+rVV10 single point of a slab in our DFT code, 5 runs (84 to 180 atoms): 25 to 101 s each on 16 vCPUs (AMD EPYC)."]}